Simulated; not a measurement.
{"series": "Light impurities in V₂N, at N vacancies", "what_changes": "the guest", "about": "These values are gathered from the members' own records, and the series may have further members that aren't given here. A pair of members is compared in the methods that have both. The methods disagree on it if two put it in opposite orders, each by more than any stated margin, and it's otherwise too close to tell if one is within that margin. Signs are counted likewise. A percentage is null where the mean size is within the margin. Agreement between methods doesn't show that they're right.", "quantities": [{"quantity": "the static solution energy from the guest's element, with the removed atom going to its own pure element, in eV", "methods_and_checks": ["Calculated in VASP, in an ideal crystal, at r²SCAN's structures, which began from learned potentials' searches. The other methods are single points. We found no sound measurement for this sort of guest and host, so these values are unchecked."], "members": [{"member": "H", "note": "The guest's element is taken as H₂ gas. N has 2 kinds of site, and its lowest vacancy found is on the Wyckoff site 2d with or without the guest.", "r²SCAN": 2.94, "r²SCAN+rVV10": 3.07, "PBEsol": 2.9, "RPBE": 2.37}, {"member": "B", "note": "The guest's element is taken as α-rhombohedral B. This crystal has empty places, and in the lowest interstitial at least one of its atoms has left its own site, which may take a high barrier. The values assume that such an atom stays near, though it may go off altogether and leave the guest with a vacancy. By the quicker settings, the guest in the undisturbed crystal lies about 0.1 eV higher, and would have a higher solution energy, a stronger binding to vacancies and perhaps a lower barrier, by up to that much. N has 2 kinds of site, and its lowest vacancy found is on the Wyckoff site 2d with or without the guest. Its own record lists a doubt.", "r²SCAN": 2.17, "r²SCAN+rVV10": 2.34, "PBEsol": 2.51, "RPBE": 1.62}, {"member": "C", "note": "The guest's element is taken as diamond, which is not its standard state. This crystal has empty places, and in the lowest interstitial at least one of its atoms has left its own site, which may take a high barrier. The values assume that such an atom stays near, though it may go off altogether and leave the guest with a vacancy. By the quicker settings, the guest in the undisturbed crystal lies about 0.2 eV higher, and would have a higher solution energy, a stronger binding to vacancies and perhaps a lower barrier, by up to that much. N has 2 kinds of site, and its lowest vacancy found is on the Wyckoff site 2d with or without the guest. Its own record lists a doubt.", "r²SCAN": 1.31, "r²SCAN+rVV10": 1.46, "PBEsol": 1.6, "RPBE": 0.83}, {"member": "O", "note": "The guest's element is taken as O₂ gas. N has 2 kinds of site, and its lowest vacancy found is on the Wyckoff site 2d alone, and on the site 1a with the guest, so the binding energy includes that move.", "r²SCAN": -0.82, "r²SCAN+rVV10": -0.81, "PBEsol": -0.66, "RPBE": -0.71}, {"member": "F", "note": "The guest's element is taken as F₂ gas. N has 2 kinds of site, and its lowest vacancy found is on the Wyckoff site 2d with or without the guest.", "r²SCAN": 1.91, "r²SCAN+rVV10": 1.99, "PBEsol": 2.32, "RPBE": 1.85}, {"member": "Cl", "note": "The guest's element is taken as Cl₂ gas. This crystal has empty places, and in the lowest interstitial at least one of its atoms has left its own site, which may take a high barrier. The values assume that such an atom stays near, though it may go off altogether and leave the guest with a vacancy. By the quicker settings, the guest in the undisturbed crystal lies about 0.6 eV higher, and would have a higher solution energy, a stronger binding to vacancies and perhaps a lower barrier, by up to that much. N has 2 kinds of site, and its lowest vacancy found is on the Wyckoff site 2d with or without the guest. Its own record lists a doubt.", "r²SCAN": 5.41, "r²SCAN+rVV10": 5.4, "PBEsol": 5.28, "RPBE": 5.15}], "agreement": {"margin": 0.03, "all methods": {"on_each_member's_sign": {"agree": 6, "disagree": 0}, "on_each_pair's_order": {"agree": 14, "disagree": 1}}, "r²SCAN+rVV10 against r²SCAN": {"on_each_member's_sign": {"agree": 6, "disagree": 0}, "on_each_pair's_order": {"agree": 15, "disagree": 0}, "mean_difference": 0.0883, "mean_absolute_difference_as_percent_of_the_mean_size": 3.8, "mean_absolute_difference_in_changes_between_members_as_percent_of_their_mean_size": 3.8}, "PBEsol against r²SCAN": {"on_each_member's_sign": {"agree": 6, "disagree": 0}, "on_each_pair's_order": {"agree": 15, "disagree": 0}, "mean_difference": 0.172, "mean_absolute_difference_as_percent_of_the_mean_size": 9.4, "mean_absolute_difference_in_changes_between_members_as_percent_of_their_mean_size": 10.9}, "RPBE against r²SCAN": {"on_each_member's_sign": {"agree": 6, "disagree": 0}, "on_each_pair's_order": {"agree": 14, "disagree": 1}, "mean_difference": -0.302, "mean_absolute_difference_as_percent_of_the_mean_size": 13.9, "mean_absolute_difference_in_changes_between_members_as_percent_of_their_mean_size": 14.0}}}, {"quantity": "the static binding energy of an interstitial guest to the vacancy, positive where they attract, in eV", "methods_and_checks": ["Calculated in VASP, in an ideal crystal, at r²SCAN's structures, which began from learned potentials' searches. The other methods are single points. We found no sound measurement for this sort of guest and host, so these values are unchecked."], "members": [{"member": "H", "note": "N has 2 kinds of site, and its lowest vacancy found is on the Wyckoff site 2d with or without the guest.", "r²SCAN": 0.62, "r²SCAN+rVV10": 0.61, "PBEsol": 0.59, "RPBE": 0.57}, {"member": "B", "note": "This crystal has empty places, and in the lowest interstitial at least one of its atoms has left its own site, which may take a high barrier. The values assume that such an atom stays near, though it may go off altogether and leave the guest with a vacancy. By the quicker settings, the guest in the undisturbed crystal lies about 0.1 eV higher, and would have a higher solution energy, a stronger binding to vacancies and perhaps a lower barrier, by up to that much. N has 2 kinds of site, and its lowest vacancy found is on the Wyckoff site 2d with or without the guest. Its own record lists a doubt.", "r²SCAN": 2.09, "r²SCAN+rVV10": 2.1, "PBEsol": 1.92, "RPBE": 1.85}, {"member": "C", "note": "This crystal has empty places, and in the lowest interstitial at least one of its atoms has left its own site, which may take a high barrier. The values assume that such an atom stays near, though it may go off altogether and leave the guest with a vacancy. By the quicker settings, the guest in the undisturbed crystal lies about 0.2 eV higher, and would have a higher solution energy, a stronger binding to vacancies and perhaps a lower barrier, by up to that much. N has 2 kinds of site, and its lowest vacancy found is on the Wyckoff site 2d with or without the guest. Its own record lists a doubt.", "r²SCAN": 2.22, "r²SCAN+rVV10": 2.23, "PBEsol": 2.08, "RPBE": 1.99}, {"member": "O", "note": "N has 2 kinds of site, and its lowest vacancy found is on the Wyckoff site 2d alone, and on the site 1a with the guest, so the binding energy includes that move.", "r²SCAN": 2.08, "r²SCAN+rVV10": 2.09, "PBEsol": 2.05, "RPBE": 1.93}, {"member": "F", "note": "N has 2 kinds of site, and its lowest vacancy found is on the Wyckoff site 2d with or without the guest.", "r²SCAN": 1.03, "r²SCAN+rVV10": 1.01, "PBEsol": 1.39, "RPBE": 1.13}, {"member": "Cl", "note": "This crystal has empty places, and in the lowest interstitial at least one of its atoms has left its own site, which may take a high barrier. The values assume that such an atom stays near, though it may go off altogether and leave the guest with a vacancy. By the quicker settings, the guest in the undisturbed crystal lies about 0.6 eV higher, and would have a higher solution energy, a stronger binding to vacancies and perhaps a lower barrier, by up to that much. N has 2 kinds of site, and its lowest vacancy found is on the Wyckoff site 2d with or without the guest. Its own record lists a doubt.", "r²SCAN": 2.34, "r²SCAN+rVV10": 2.35, "PBEsol": 2.21, "RPBE": 2.1}], "agreement": {"margin": 0.03, "all methods": {"on_each_member's_sign": {"agree": 6, "disagree": 0}, "on_each_pair's_order": {"agree": 13, "disagree": 0, "too_close_to_tell": 2}}, "r²SCAN+rVV10 against r²SCAN": {"on_each_member's_sign": {"agree": 6, "disagree": 0}, "on_each_pair's_order": {"agree": 14, "disagree": 0, "too_close_to_tell": 1}, "mean_difference": 0.00167, "mean_absolute_difference_as_percent_of_the_mean_size": 0.7, "mean_absolute_difference_in_changes_between_members_as_percent_of_their_mean_size": 1.7}, "PBEsol against r²SCAN": {"on_each_member's_sign": {"agree": 6, "disagree": 0}, "on_each_pair's_order": {"agree": 13, "disagree": 0, "too_close_to_tell": 2}, "mean_difference": -0.0233, "mean_absolute_difference_as_percent_of_the_mean_size": 8.3, "mean_absolute_difference_in_changes_between_members_as_percent_of_their_mean_size": 25.3}, "RPBE against r²SCAN": {"on_each_member's_sign": {"agree": 6, "disagree": 0}, "on_each_pair's_order": {"agree": 14, "disagree": 0, "too_close_to_tell": 1}, "mean_difference": -0.135, "mean_absolute_difference_as_percent_of_the_mean_size": 9.7, "mean_absolute_difference_in_changes_between_members_as_percent_of_their_mean_size": 19.3}}}]}